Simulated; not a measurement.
{"formula": "K3CuO3", "space_group": "P-1", "property": "effective masses", "method": {"name": "r²SCAN without spin–orbit coupling or phonons, as the bare bands' conductivity masses, averaged over each edge's carriers at 300 K", "program": "The DFT code and BoltzTraP2 26.3.1"}, "notes": ["A carrier's mass is the harmonic mean over directions.", "The distance to the next band is the least at one k-point, among the states within 0.1 eV of the edge.", "A density-of-states mass gives the effective density of states at 300 K, and can lie under the conductivity mass where a band isn't parabolic.", "Values are capped at 50 mₑ. A heavier mass is only rough, and the interpolation's noise can make it far too light.", "Coordinates of k are in the reciprocal axes of the conventional cell.", "The remaining notes are on the crystal's structure and ground state.", "In our tests on oxides and fluorides of Cu or Ag that is beyond divalent, the gap in r²SCAN was typically 45 to 65% narrower than HSE06's, which may itself be too wide."], "caution": "Some of these results are doubtful; see the notes after them.", "structure": {"cell": {"a": 6.005, "b": 6.676, "c": 6.581, "alpha": 79.61, "beta": 66.51, "gamma": 89.03}, "sites": [["K", "2i", 0.1995, 0.1559, 0.4693], ["K", "2i", 0.1947, 0.5579, 0.0944], ["K", "2i", 0.2626, 0.0817, 0.9481], ["Cu", "2i", 0.3372, 0.6608, 0.5137], ["O", "2i", 0.1291, 0.7808, 0.7429], ["O", "2i", 0.274, 0.8307, 0.2959], ["O", "2i", 0.4391, 0.4716, 0.7018]], "relaxed_in": "r²SCAN", "starting_structure": "a guess, made by putting other elements into another crystal's structure, and relaxing or resizing it with learned potentials"}, "values": {"electron_mass_mₑ": 17, "electron_masses_by_direction_mₑ": {"at 18° from [1−10]": 7.9, "at 18° from the normal to the ab plane": 29, "at 11° from [110]": "over 50"}, "electron_density_of_states_mass_mₑ": 16, "effective_density_of_conduction_states_at_300_K_per_cm3": 1.6e+21, "conduction_bottom_at": "zone-boundary point k = (0.5, 0.5, 0.5)", "distance_to_the_next_conduction_band_eV": 0.42, "hole_mass_mₑ": 8.5, "hole_masses_by_direction_mₑ": {"at 5° from [1−10]": 4.3, "at 17° from [11−1]": 16, "at 7° from [111]": 18}, "hole_density_of_states_mass_mₑ": 8.1, "effective_density_of_valence_states_at_300_K_per_cm3": 5.8e+20, "valence_top_at": "Γ", "distance_to_the_next_valence_band_eV": 0.05}, "ground_state": {"method": "r²SCAN", "program": "dft", "energy_above_hull_meV_per_atom": 0, "magnetic_order": "none"}, "notes_on_the_results": {"notes": ["Electrons, whose edge lies at the zone-boundary point k = (0.5, 0.5, 0.5): 7.87 mₑ at 18° from [1−10], 29.4 at 18° from the normal to the ab plane and 89 at 11° from [110], with a harmonic mean of 17.4. Their density-of-states mass, with all bands and valleys, is 15.6 mₑ. At the edge's own wavevector, the next band lies 0.61 eV higher. Among the states within 0.1 eV of the edge, that vertical distance falls to about 0.42 eV.", "The gap of these bands, 1.49 eV, is well under HSE06's with spin–orbit coupling, 2.68, but HSE06 can overstate the gaps of such compounds, so either may be the nearer."], "on_the_method": {"known_error": "We have no test on bands as narrow as its electrons' and holes', whose masses depend strongly on the functional, and whose real carriers often hop as small polarons."}}, "run_times": {"this_property": ["r²SCAN single point with band energies, 4 runs (14 atoms, 48 k-points): from 7 s (bands at 110 k-points) to 11 s (bands at 320 k-points) on 16 vCPUs (AMD EPYC), summing to 36 s.", "BoltzTraP2, band interpolation and Boltzmann transport (14 atoms, 9 bands, 376 irreducible k-points): 5 s on 4 vCPUs (Intel Xeon).", "Together these used 9.9 vCPU-minutes."]}}